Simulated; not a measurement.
{"reaction": "MoF5 + Zn(C2H5)2 → Mo(C2H5)F4 + Zn(C2H5)F", "what": "Exchange of ligands in the gas: F on Mo changes places with C2H5 on the Zn of Zn(C2H5)2.", "about": "One reaction of two uncharged molecules in the gas. The first is a precursor for atomic layer or chemical vapour deposition, a fragment of one or the product of its earlier exchanges, and the other a co-reactant, etchant, by-product or radical that it may meet. Such reactions run where doses overlap, and are only analogues of those on a surface. The reaction was listed by rule, so the same pair may react faster in another way, and its molecules may never have been made. Each is taken as a monomer, though some, such as BH3 and many of Al's, dimerise. Formulas show which atoms are joined, and no multiple bonds.", "method": {"program": "PySCF 2.15.1, in Gaussian basis sets with density fitting. Elements beyond Kr have scalar-relativistic core potentials, and lighter ones no relativity.", "search": "The learned potential OrbMol-v2 searched each molecule's shapes, conformers and spins. It sought the path from random guesses with the bonds half made, and by drawing the free molecules together, and followed each saddle down on both sides. Isomers of one complex are taken to interconvert freely.", "structures": "The lowest few forms of each molecule and the lowest path's saddles were relaxed in ωB97X-D3(BJ), in def2-TZVP with def2-SVP on C and H. So were that path's intermediates, and the reactants' complex and the deepest one where the potential binds them by over 34 kJ/mol, in one whole spin. That functional also gave the harmonic vibrations (by finite differences), the dipoles, the Mayer bond orders and the Hirshfeld charges, whose free atoms are spherical, spin-restricted Hartree–Fock ones.", "energies": "Single points on those structures in def2-TZVPD, with no counterpoise correction. ωB97M-V is the main method, and each molecule has the spin that is lowest in it. Open shells are unrestricted, and so is a singlet saddle, pair's complex or molecule with a partly filled d shell, where ωB97X-D3(BJ) finds that lower. Those states were tested for stability only in that functional, from which the others start. The d⁰ molecules of Cr, Ru and Os were tested too, unless a doubt says otherwise, but are taken as open shells only where all four functionals prefer that by 8 kJ/mol or more, since exact exchange favours it. Other singlet molecules are restricted and untested. r²SCAN has no exact exchange, and usually puts barriers too low. Spin–orbit coupling is left out, but for the levels of free O, OH and halogen atoms, which are from separate first-order PBE0 runs in our DFT code.", "CCSD(T)": "On restricted Hartree–Fock orbitals with a frozen core, in def2-TZVPP, plus MP2's change on going to def2-QZVPP. It isn't extrapolated to a complete basis. Transition metals' outer s and p shells, and the d shells of Ga to Br and In to I, are correlated in these valence bases with no counterpoise correction, which overbinds their saddles and complexes (by up to 26 kJ/mol, or 39%, in a few tests in MP2).", "thermal_terms": "Ideal gases at 1 bar, of rigid rotors with unscaled harmonic vibrations, each in one conformer. The entropy of modes under about 100 cm⁻¹ is damped by Grimme's formula. All the methods share these terms.", "rates": "Transition-state theory from the free reactants over each saddle, with Eckart's tunnelling. That is in series with their meeting, as hard spheres 5 Å across, and with the products' parting, by detailed balance with such a meeting (or for a single product, with its falling apart at kT/h). They're forward rates, in the limit of high pressure, with any complex in a steady state. An error of 10 kJ/mol changes one eightfold at 300 °C. The shared entropies' error can be tenfold too, and isn't in the spread."}, "known_errors": ["Against measurements on small molecules, ωB97M-V missed three of our five marks. Its reaction enthalpies are off by 7 kJ/mol on average (8%) in 27 cases with no transition metal, which passed, and by 20 (24%) in 14 with one, which missed. Its 16 rates of abstraction are off threefold on average, which passed. Its 12 other rates are off twentyfold, and their changes between like cases by 106%, which missed. The worst are its only two of transition metals: Ti(NMe2)4 with NH3 is ten million times too slow, for no known reason, and Fe(CO)4 with H2, which changes spin, 20,000 times too fast. Its 20 activation energies are off by 7 kJ/mol (42%), which missed. In that order CCSD(T), which lacks that Ti case, is off by 6%, 16%, elevenfold, eightfold and 21%. Four more cases have no calculated rate. Nearly all the rates are of silanes and germanes, and none is of Mo, W, Ru, Rh or Ir, nor of an exchange between centres, a silylation, an addition to an oxo or a transfer of O.", "In 47 random cases with a rate, most of them small, a separate search from other random starts gave one over ten times higher in 1 (2%), by 300,000 times, and over ten times lower in 2.", "DFT refines only the potential's lowest saddle for a stage, unless that fails. "], "molecules": {"MoF5": {"spin": "doublet", "reacting_bonds": ["Mo–F 1.81 Å, order 0.96"], "charges_e": ["Mo +1.08"], "dipole_D": 0.73, "symmetry_number": 2}, "Zn(C2H5)2": {"spin": "singlet", "reacting_bonds": ["Zn–C 1.96 Å, order 0.97"], "charges_e": ["Zn +0.48"], "dipole_D": 0.13, "symmetry_number": 2}, "Mo(C2H5)F4": {"spin": "doublet", "reacting_bonds": ["Mo–C 2.06 Å, order 1.12"], "charges_e": ["Mo +0.94"], "dipole_D": 2.55, "symmetry_number": 1}, "Zn(C2H5)F": {"spin": "singlet", "reacting_bonds": ["Zn–F 1.76 Å, order 0.79"], "charges_e": ["Zn +0.56"], "dipole_D": 2.9, "symmetry_number": 1}}, "reaction_enthalpy_at_298_K_kJ_mol": {"ωB97M-V": -50.9, "PW6B95-D3(BJ)": -54.4, "PBE0-D3(BJ)": -50.4, "r²SCAN-D4": -43.8, "CCSD(T)": -54.0, "range": "10.6 kJ/mol, 21% of their mean size", "signs": "agree"}, "of_which_zero_point_kJ_mol": 2.8, "reaction_entropy_at_298_K_J_mol_K": -8.4, "ωB97M-V_reaction_free_energy_at_1_bar_kJ_mol": {"100 °C": -48.3, "200 °C": -48.2, "300 °C": -48.3, "400 °C": -48.4}, "paths": [{"whole_spin": "doublet", "tries": 80, "path": "The lowest found. A lower one may exist.", "stages": [{"no_barrier": "On the potential the free reactants can fall together into the products' complex with no barrier. ωB97X-D3(BJ) single points at 23 places on that approach, from +8 to -160 kJ/mol over those molecules in their lowest spins, show none over 4 kJ/mol, though one between two of them wouldn't show, and that functional and basis tend to bind more than ωB97M-V does."}], "lowest_complexes_found": [{"what": "the products' complex", "enthalpy_over_the_free_reactants_at_298_K_kJ_mol": {"ωB97M-V": -160.3, "PW6B95-D3(BJ)": -163.5, "PBE0-D3(BJ)": -144.1, "r²SCAN-D4": -153.3, "range": "19.4 kJ/mol, 12% of their mean size", "signs": "agree"}, "entropy_at_298_K_J_mol_K": -186.3, "parting": ["Mo–F 2.04 Å, order 0.53", "Zn–C 4.04 Å, order 0.00"], "forming": ["Mo–C 2.06 Å, order 1.16", "Zn–F 2.05 Å, order 0.26"], "other_bonds_between_the_two": ["Mo–H 2.34 Å, order 0.13", "F–Zn 2.19 Å, order 0.18", "F–Zn 2.08 Å, order 0.24"], "charge_on_the_first_reactants_atoms_e": -0.33, "spin_on_them": 1.0}]}], "rates": {"no_saddle": "The methods enter only by the reaction's free energy, so their agreement says nothing of the rate's error.", "°C": [100, 200, 300, 400], "log10_rate_constant_cm3_per_molecule_and_s": {"hard spheres": [-9.6, -9.5, -9.5, -9.5]}, "ωB97M-V_log10_chance_per_collision": [0.0, 0.0, 0.0, 0.0], "ωB97M-V_limited_at_300_°C_by": "the reactants' meeting, so this is only a ceiling, and the need to line up can make the real rate far lower"}, "run_times": ["search over shapes, conformers and spins, with the learned potential OrbMol-v2, 4 runs (6 to 15 atoms): 17 to 34 s each on 4 vCPUs (AMD EPYC).", "ωB97X-D3(BJ) relaxations and vibrations, and single points in four functionals, in PySCF (6 atoms): 1,001 s on 16 vCPUs (AMD EPYC).", "ωB97X-D3(BJ) relaxations and vibrations, and single points in four functionals, in PySCF, 2 runs (12 to 15 atoms): 303 to 1,030 s each on 8 vCPUs (AMD EPYC).", "ωB97X-D3(BJ) relaxations and vibrations, and single points in four functionals, in PySCF (9 atoms): 162 s on 4 vCPUs (AMD EPYC).", "search for a reaction's path, with the learned potential OrbMol-v2 (21 atoms): 617 s on 16 vCPUs (AMD EPYC).", "ωB97X-D3(BJ) single points along a path, in PySCF (21 atoms): 3,586 s on 16 vCPUs (AMD EPYC).", "ωB97X-D3(BJ) relaxation of a complex, its vibrations, and single points in four functionals, in PySCF, 2 runs (21 atoms): 5,626 to 7,658 s each on 16 vCPUs (AMD EPYC, Intel Xeon).", "ωB97X-V relaxation of a complex, its vibrations, and single points in four functionals, in PySCF (21 atoms): 10,976 s on 32 vCPUs (AMD EPYC).", "CCSD(T) in a triple-zeta basis, and MP2 in that and a quadruple-zeta one, in PySCF, 2 runs (6 to 15 atoms): 1,568 to 2,412 s each on 16 vCPUs (AMD EPYC).", "CCSD(T) in a triple-zeta basis, and MP2 in that and a quadruple-zeta one, in PySCF (12 atoms): 12,736 s on 32 vCPUs (AMD EPYC).", "CCSD(T) in a triple-zeta basis, and MP2 in that and a quadruple-zeta one, in PySCF (9 atoms): 430 s on 8 vCPUs (AMD EPYC)."]}